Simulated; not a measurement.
{"formula": "MnNi12In3", "space_group": "P4/mmm", "property": "orbital make-up of the electronic states", "method": {"name": "r²SCAN, with Löwdin's projections of the states", "program": "our DFT code", "known_error": "In our tests on 61 crystals, our DFT code and VASP agreed within 0.05 eV on a centre and 1 point on a share nine times in ten, but another choice of orbitals often changes a share by 10 to 60% of itself, and typically moves a centre by 0.1 eV, or by 0.3 for an early metal's d and 0.7 for a metal's p."}, "notes": ["Our DFT code projects the states on free atoms' orbitals, made orthogonal by Löwdin's method, and our own script averages over energy, so counts and shares are approximate.", "A shell's centre is the mean energy of the middle 80% of its filled states, over all its element's atoms, and its marks are the means around their 10% and 90% points. Its count includes its share of the bonds, so a formally empty shell has one too.", "Energies are from the Fermi level, and states are counted down to −12 eV, or −17 for In 5s and In 5p. A shell may have gaps between its marks, so its centre is a mean and needn't be a level. Weight in a distant band can pull a mark far out, and the centre too.", "Densities of states are of both spins, and are converged to about 5%, except beside narrow peaks and in dips. Those at the Fermi level are averaged over about 0.1 eV, so beside a steep edge they take in its tail.", "The rest of the states lies in shells that aren't named, such as most elements' outer s, or in no orbital, as between the atoms. Most metals' empty p shells aren't projected on, so their neighbours' counts and shares take in part of that weight.", "These states are calculated without spin–orbit coupling, which would split In 5p.", "The remaining notes are on the crystal's structure and ground state.", "r²SCAN can give a metal moments that are too large, or that the real one lacks, and can choose the wrong order."], "structure": {"cell": {"a": 3.668, "c": 14.62}, "sites": [["Mn", "1a", 0, 0, 0], ["Ni", "1c", 0.5, 0.5, 0], ["Ni", "1d", 0.5, 0.5, 0.5], ["Ni", "2h", 0.5, 0.5, 0.2455], ["Ni", "4i", 0, 0.5, 0.1157], ["Ni", "4i", 0, 0.5, 0.372], ["In", "1b", 0, 0, 0.5], ["In", "2g", 0, 0, 0.244]], "relaxed_in": "r²SCAN", "starting_structure": "a guess, made by putting other elements into a known structure and scaling its cell"}, "values": {"filled_shells": {"Mn 3d": {"electrons_per_atom": 5.7, "centre_eV": -2.55, "lower_mark_eV": -4.4, "upper_mark_eV": -0.7}, "Ni 3d": {"electrons_per_atom": 8.9, "centre_eV": -1.84, "lower_mark_eV": -3.5, "upper_mark_eV": -0.7}, "In 5s": {"electrons_per_atom": 1.3, "centre_eV": -6.72, "lower_mark_eV": -9.2, "upper_mark_eV": -2.2}, "In 5p": {"electrons_per_atom": 2.5, "centre_eV": -4.06, "lower_mark_eV": -7.2, "upper_mark_eV": -1.6}}, "states_at_the_fermi_level_per_eV_per_atom": 0.63, "mean_states_per_eV_per_atom_in_ranges_from_the_fermi_level": {"−1.5 to 0 eV": 2.11, "−0.3 to 0 eV": 0.69, "0 to 0.3 eV": 0.69, "0 to 1.5 eV": 0.46}, "shares_at_the_fermi_level_percent": {"Ni 3d": 77, "In 5p": 5, "In 5s": 3, "Mn 3d": 3, "the rest": 11}, "states_at_the_fermi_level_per_eV_per_atom_of_its_element": {"Mn 3d": 0.33, "Ni 3d": 0.65, "In 5s": 0.11, "In 5p": 0.17}}, "ground_state": {"method": "r²SCAN", "program": "our DFT code", "energy_above_hull_meV_per_atom": 61, "magnetic_order": "ferromagnetic"}, "notes_on_the_results": {"notes": ["Within 1.5 eV of the Fermi level the density of states, per eV and atom and averaged over about 0.1 eV, is highest (3.19) at −0.95 eV. Within 1.5 eV of the Fermi level it is lowest (0.26) at +0.75 eV."]}, "run_times": {"this_property": ["Our DFT code, r²SCAN single point with density of states (16 atoms, 300 k-points, 1,620-point k-mesh for the density of states, spin-polarised): 2.7 min on 16 vCPUs (Intel Xeon)."]}}